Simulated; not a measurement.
{"property": "nucleation of a metal on a surface: a small cluster, flat against heaped", "metal": "Au", "atoms": 2, "substrate": "Mo(110)", "series": ["Au clusters on Mo(110), by the number of atoms", "Clusters of 2 atoms on Mo(110), by the metal", "Clusters of 2 Au atoms, by the substrate"], "slab": "The slab was cut from the bulk crystal, and its lowest 48 atoms are held. Its cell has 96 atoms.", "method": "Plane-wave PAW DFT, with a dipole correction, a 3×3 k-mesh and 0.15 eV of Gaussian smearing, from which the energies are extrapolated to none. r²SCAN+rVV10 (cutoff 450 eV) chose the structures. RPBE (420 eV) and PBEsol (420 eV) relaxed those again wherever they give a value, with no wider search. Each of these has its own lattice constant. In the DFT code each final energy had a search for lower electronic states with collinear spins, which doesn't try every magnetic order. There is no spin–orbit, zero-point or thermal term, and no vibrations were calculated. The free atom is in each method's lowest state, which needn't be the real atom's.", "search": "The learned potentials PET-MAD-S v1.6.0 and PET-OMat-S v1.0.0 (with D3) relaxed 200 random, grown and altered starts, and any that split or came within 4.3 Å of its periodic image was dropped. r²SCAN+rVV10 at 450 eV on a 2×2 k-mesh shifted off Γ began to relax 10 of their low structures, and went on with 8, of which 3 had the full settings. A potential also chose some of the relaxations' steps, but every structure here ends on DFT's own forces (at most 0.06 eV/Å, or 0.08 in the other relaxed methods).", "definitions": "A cluster is heaped if an atom sits on top of others, or stands over 1.2 Å above one and clearly further from the slab, so an upright one counts. Any other is called flat, and can be tilted, puckered or even three-dimensional. Either may be a saddle. One under which a bond of the slab has parted counts apart, as reacted. Reactions, alloying and defects weren't searched for. But for their difference, the energies are of the lower of flat and heaped, and a positive binding is a gain.", "known_errors": "This method missed our own marks against measurements. In r²SCAN+rVV10, dimers' binding on metals had a median error of 47% (0.09 eV; always guessing the measured median gives 34%), too strong in 6 of 14, with the right sign in 10 of 11 changes over 0.1 eV. Lone atoms' binding, nearly all on metals, had a median error of 26% (0.53 eV; always guessing the measured median gives 15%), too strong in 21 of 26, with the right sign in 48 of 62 changes over 0.1 eV. Whether the flat cluster of six is the lower gave the observed wetting in 50 of 59 pairs, and wrongly said 'wets' in 9 and 'does not wet' in 0, while guessing that metals alone are wetted gets 50. No nitride, silica or passivated face was among these. A search of twice the effort from another seed, on 25 random pairs of this sort, ended over 0.1 eV lower for 8 of 129 structures and as much higher for 1 (by at most 1.2 eV, or 11% of that one's binding against free atoms). It found 6 forms that the first hadn't, and missed 3. With a denser mesh (and a metal one layer thicker) or a wider sheet, the binding per atom of 12 clusters of four against free atoms moved by at most 0.09 eV (2%). Heaped less flat moved by at most 0.11 eV (10% of its mean size), but for one case whose new search missed the lowest heap, by 2.0 eV.", "energies_eV": {"heaped less flat, for the whole cluster (positive if flat is lower)": {"r²SCAN+rVV10": 2.16, "RPBE": 1.57, "PBEsol": 2.09}, "binding per atom, against lone adatoms": {"r²SCAN+rVV10": 0.03, "RPBE": -0.01, "PBEsol": 0.04}, "binding of the last atom, against a lone adatom": {"r²SCAN+rVV10": 0.07, "RPBE": -0.02, "PBEsol": 0.09}, "energy per atom over the bulk metal": {"r²SCAN+rVV10": -0.36, "RPBE": -0.68, "PBEsol": -0.38}, "binding per atom, against free atoms": {"r²SCAN+rVV10": 4.17, "RPBE": 3.14, "PBEsol": 4.12}}, "agreement_on_the_sign": {"heaped less flat, for the whole cluster (positive if flat is lower)": "all 3 methods agree", "binding per atom, against lone adatoms": "too close to tell, as a value is within 0.04 eV of zero"}, "changes_of_form": ["Of the heaped structures that r²SCAN+rVV10 followed, 3 became flat. So the one that is given may be barely stable, or a saddle."], "structures_in_r²SCAN+rVV10": {"surface_cell_ang": [[10.89, -7.7], [7.26, 10.27]], "flat": {"shape": "a line", "raised_atoms": 0, "distances_between_neighbours_ang": [3.01], "each_atom's_nearest_in_the_slab_ang": ["Mo 2.67, Mo 2.73, Mo 2.81", "Mo 2.67, Mo 2.73, Mo 2.81"], "heights_over_the_clean_slab's_highest_atom_but_H_ang": [2.12, 2.12], "largest_move_of_a_slab_atom_but_H_ang": 0.08, "bader_charge_e": -1.09, "atoms'_Hirshfeld_moments_muB": [0.0, 0.0], "moment_of_the_cell_muB": 0.0, "work_function_eV": 4.62, "binding_within_the_cluster_lifted_off_and_frozen_eV": 1.61, "binding_of_that_frozen_cluster_to_the_slab_eV": 6.74, "distance_to_its_periodic_image_ang": 9.6, "atoms_from_its_middle_ang": ["Au -0.87 -1.23 0.00", "Au 0.87 1.23 0.00"], "nearest_slab_atoms_ang": ["Mo 0.36 -0.25 -2.16", "Mo -1.53 -2.84 -2.10", "Mo 2.17 2.39 -2.10", "Mo -0.62 2.39 -2.08", "Mo -2.46 -0.21 -2.08", "Mo 1.21 -2.79 -2.09", "Mo 3.04 -0.21 -2.09"]}, "heaped": {"shape": "a line", "raised_atoms": 1, "distances_between_neighbours_ang": [2.51], "each_atom's_nearest_in_the_slab_ang": ["Mo 4.74", "Mo 2.64, Mo 2.66, Mo 2.98"], "heights_over_the_clean_slab's_highest_atom_but_H_ang": [4.55, 2.08], "largest_move_of_a_slab_atom_but_H_ang": 0.07, "bader_charge_e": -0.77, "atoms'_Hirshfeld_moments_muB": [0.0, 0.0], "moment_of_the_cell_muB": 0.0, "work_function_eV": 5.03, "binding_within_the_cluster_lifted_off_and_frozen_eV": 2.46, "binding_of_that_frozen_cluster_to_the_slab_eV": 3.73, "distance_to_its_periodic_image_ang": 12.5, "atoms_from_its_middle_ang": ["Au 0.23 0.03 1.23", "Au -0.23 -0.03 -1.23"], "nearest_slab_atoms_ang": ["Mo 0.74 1.27 -3.31", "Mo -1.16 -1.42 -3.31", "Mo -2.01 1.20 -3.27", "Mo 1.60 -1.36 -3.27"]}}, "lone_adatom": {"binding_against_the_free_atom_eV": {"r²SCAN+rVV10": 4.14, "RPBE": 3.15, "PBEsol": 4.07}, "in_r²SCAN+rVV10": {"each_atom's_nearest_in_the_slab_ang": ["Mo 2.67, Mo 2.67, Mo 2.91"], "heights_over_the_clean_slab's_highest_atom_but_H_ang": [2.09], "largest_move_of_a_slab_atom_but_H_ang": 0.07, "bader_charge_e": -0.57, "atoms'_Hirshfeld_moments_muB": [0.0], "moment_of_the_cell_muB": 0.0, "work_function_eV": 4.66}}, "free_atom's_unpaired_electrons": {"r²SCAN+rVV10": 1.0, "RPBE": 1.0, "PBEsol": 1.0}, "bulk_metal_cohesive_energy_eV": {"r²SCAN+rVV10": 3.82, "RPBE": 2.46, "PBEsol": 3.73}, "clean_slab_in_r²SCAN+rVV10": {"work_function_eV": 4.75}, "run_times": ["search for a cluster's structures on the learned potential PET-MAD-S v1.6.0, 2 runs (97 to 98 atoms): 263 to 385 s each on 8 vCPUs (AMD EPYC).", "search for a cluster's structures on the learned potential PET-OMat-S v1.0.0, 2 runs (97 to 98 atoms): 71 to 151 s each on 8 vCPUs (AMD EPYC, Intel Xeon).", "r²SCAN+rVV10 points of a first look at a cluster (first steps chosen on PET-MAD-S v1.6.0, corrected to them), in the DFT code, 5 runs (97 to 98 atoms): 289 to 498 s each on 8 vCPUs (AMD EPYC 9755).", "r²SCAN+rVV10 points of a first look at a cluster (first steps chosen on PET-OMat-S v1.0.0, corrected to them), in the DFT code, 7 runs (97 to 98 atoms): 299 to 414 s each on 8 vCPUs (AMD EPYC 9755).", "r²SCAN+rVV10 points that relax a cluster (first steps chosen on PET-MAD-S v1.6.0, corrected to them), in the DFT code, 5 runs (97 to 98 atoms): 165 to 1,350 s each on 8 vCPUs (AMD EPYC 9755).", "r²SCAN+rVV10 points that relax a cluster (first steps chosen on PET-OMat-S v1.0.0, corrected to them), in the DFT code (98 atoms): 1,853 s on 8 vCPUs (AMD EPYC 9755).", "r²SCAN+rVV10 points that relax a cluster, with the search for lower states (first steps chosen on PET-OMat-S v1.0.0, corrected to them), in the DFT code, 2 runs (98 atoms): 1,019 to 1,113 s each on 32 vCPUs (AMD EPYC 9755, Intel Xeon).", "r²SCAN+rVV10 points that relax a cluster, with the search for lower states (first steps chosen on PET-MAD-S v1.6.0, corrected to them), in the DFT code, 2 runs (97 to 98 atoms): 1,023 to 1,111 s each on 32 vCPUs (AMD EPYC 9755).", "RPBE points that relax a cluster, with the search for lower states (first steps chosen on PET-MAD-S v1.6.0, corrected to them), in the DFT code, 2 runs (97 to 98 atoms): 440 to 616 s each on 32 vCPUs (AMD EPYC 9755, Intel Xeon).", "PBEsol points that relax a cluster, with the search for lower states (first steps chosen on PET-MAD-S v1.6.0, corrected to them), in the DFT code, 2 runs (97 to 98 atoms): 195 to 236 s each on 32 vCPUs (AMD EPYC).", "r²SCAN+rVV10 single points of a cluster lifted off its slab, with the search for lower states, in the DFT code, 2 runs (2 atoms): 38 to 64 s each on 8 vCPUs (AMD EPYC 9755).", "RPBE points that relax a cluster, with the search for lower states (first steps chosen on PET-OMat-S v1.0.0, corrected to them), in the DFT code (98 atoms): 243 s on 32 vCPUs (AMD EPYC).", "PBEsol points that relax a cluster, with the search for lower states (first steps chosen on PET-OMat-S v1.0.0, corrected to them), in the DFT code (98 atoms): 472 s on 32 vCPUs (Intel Xeon).", "r²SCAN+rVV10 relaxation of a bulk metal in the DFT code, 2 runs (1 atoms): 8 to 9 s each on 8 vCPUs (AMD EPYC).", "r²SCAN+rVV10 relaxation of a clean slab (96 atoms): 973 s on 16 vCPUs (AMD EPYC).", "test of whether clusters break a slab's bonds, on the learned potential PET-MAD-S v1.6.0 (100 atoms): 93 s on 4 vCPUs (AMD EPYC).", "test of whether clusters break a slab's bonds, on the learned potential PET-OMat-S v1.0.0 (100 atoms): 68 s on 4 vCPUs (AMD EPYC).", "RPBE relaxation of a bulk metal in the DFT code, 2 runs (1 atoms): 7 s each on 8 vCPUs (AMD EPYC).", "RPBE relaxation of a clean slab, 2 runs (96 atoms): 52 to 406 s each on 16 vCPUs (AMD EPYC).", "PBEsol relaxation of a bulk metal in the DFT code, 2 runs (1 atoms): 7 s each on 8 vCPUs (AMD EPYC).", "PBEsol relaxation of a clean slab, 2 runs (96 atoms): 48 to 577 s each on 16 vCPUs (AMD EPYC).", "r²SCAN+rVV10 single point of a clean slab, with the search for lower states, in the DFT code (96 atoms): 891 s on 16 vCPUs (AMD EPYC).", "r²SCAN+rVV10 states of a free atom in the DFT code (1 atoms): 21 s on 8 vCPUs (AMD EPYC).", "RPBE single point of a clean slab, with the search for lower states, in the DFT code (96 atoms): 519 s on 16 vCPUs (AMD EPYC).", "RPBE states of a free atom in the DFT code (1 atoms): 9 s on 8 vCPUs (AMD EPYC).", "PBEsol single point of a clean slab, with the search for lower states, in the DFT code (96 atoms): 446 s on 16 vCPUs (AMD EPYC).", "PBEsol states of a free atom in the DFT code (1 atoms): 10 s on 8 vCPUs (AMD EPYC)."]}